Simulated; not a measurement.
{"material": "Cmcm TiSi₂(010) on F-43m TiCoSb(110)", "family": "metals on semiconductors and insulators", "design": {"substrate": "TiCoSb", "film": "TiSi2 Cmcm", "fit": 1}, "method": "One abrupt interface between two stoichiometric slabs in vacuum, at 0 K, with the film strained to the substrate. Indices are on the axes of each space group's standard setting. Each crystal was relaxed beforehand in r²SCAN+rVV10 in VASP. The learned potential PET-MAD ranked its faces and endings, and with D3 chose the arrangement, and but for magnetic metals and some other magnets set the film's thinning and inner displacements and each slab's far face, which DFT holds as they are. r²SCAN+rVV10 in our DFT code (PAW, 480 eV, dipole correction) relaxed up to 6 Å on each side of the interface, and the same atoms of each slab alone, for up to three pairs of endings. The values are those of the pair with the highest work of separation less the cost of its two cuts, which is the potential's less what the bare slabs gain in DFT. Band edges are those of the unstrained bulk crystals in HSE06, plus any spin–orbit shift from r²SCAN in VASP, lined up by the atoms' potentials in each slab's middle, and followed to the interface along any field there.", "check_against_measurements": {"summary": "The barriers were compared with published measurements on 249 pairs, whatever face was measured and with a pair's two barriers related by its measured gap, and were 0.45 eV off for electrons and 0.53 for holes (root mean square), with the largest misses on wide gaps. Their differences between two substrates under one metal beat predicting none, though for electrons only narrowly without the gaps of over 5 eV, but those between two metals on one substrate didn't: they were 0.44 eV off against 0.38, though 70% of those measured at 0.2 eV or more had the right sign. The works were compared with those of 62 pairs, mostly from liquid drops on ceramics or glass and then raised by 28% (the median by which the solid metals' calculated surface energies exceed their liquids' measured surface tensions), and were 0.76 J/m² too high on average, most of all on nitrides, SiC and diamond, and their differences were worse than predicting none (1.04 against 0.54 J/m²). The dipole is unchecked. Where two metals' barriers were calculated to differ by 0.65 eV or more, the measured difference was typically a third of that, so a ranking of metals is the calculation's, and may not hold in real contacts. The 25 electron barriers that were calculated at 0.6 eV or less, with 1.5 eV or more for holes, were 0.5 eV too low on average. About a fifth of the library was added after this comparison: most of its magnets, ordered alloys and semimetals, every crystal of over 24 atoms, and those with Pr, Nd or a noble gas. Eleven electron barriers with those metals, seven of them Cr's, were then 0.77 eV off, or 0.43 without Cr on BN, which was 2.2 eV too low. Three more were stopped unfinished.", "properties": {"electron barrier": {"bar": "missed, with an error in a change of substrate of 0.63 eV, against a bar of 0.40 and 1.31 for predicting no change", "least_change_taken_as_resolved": "0.65 eV"}, "hole barrier": {"bar": "missed, with an error in a change of substrate of 0.80 eV, against a bar of 0.40 and 1.71 for predicting no change", "least_change_taken_as_resolved": "0.8 eV"}}, "failed": {"a barrier's change between two metals on one substrate": "an error of 0.44 eV, against a bar of 0.40 and 0.38 for predicting no change", "work of separation": "an error in a change of 1.04 J/m², against a bar of 0.45 and 0.54 for predicting no change"}}, "known_limit": "Against measurements of liquid metals on crystals with a gap, this method's works of separation did worse than predicting no change. They are those of ideal, clean faces, and can be many times the measured ones, above all on diamond, SiC and nitrides. Our DFT code often warns that a k-mesh, which is shifted off Γ, lacks the crystal's symmetry. For 107 bulk crystals with that warning, the HSE06 gaps were within 0.1 eV of VASP's. Its effect on the slabs is untested.", "warnings": ["Nothing tests how far the two crystals would react in time, or whether this interface could be grown. Other faces, endings or oxygen contents can give very different values."], "caution": "Some of these results are doubtful; see the notes after them.", "substrate": {"formula": "TiCoSb", "space_group": "F-43m", "lattice_lengths_A": [5.84, 5.84, 5.84], "face": "(110)", "cells_in_the_ending": 1, "outer_planes_before_relaxing": "TiCoSb, TiCoSb at 2.1 Å", "on_the_relaxed_bare_face": "each element's outermost atom lies at a depth of 0.0 Å for Sb, 0.4 Å for Ti and 0.4 Å for Co", "hse06_gap_eV": 1.4, "r2scan_rvv10_gap_without_spin_orbit_coupling_eV": 1.21, "spin_orbit_coupling_included": true, "bare_ionisation_energy_eV": 4.84, "bare_electron_affinity_eV": 3.44}, "film": {"formula": "TiSi2", "space_group": "Cmcm", "lattice_lengths_A": [3.522, 13.501, 3.563], "face": "(010)", "cells_in_the_ending": 1, "outer_planes_before_relaxing": "Ti, Si at 0.6 Å, Si at 2.2 Å, Ti at 2.8 Å", "on_the_relaxed_bare_face": "each element's outermost atom lies at a depth of 0.0 Å for Si and 0.6 Å for Ti", "note": "The lattice lengths are the unstrained crystal's, and the bare levels the strained film's.", "bare_work_function_eV": 4.21}, "fit": "6 cells of TiSi₂(010) on 3 of TiCoSb(110), with [001] along [1-1-2], in 72.3 Å² and 171 atoms; the film is strained by +0.4% and −4.3% in the plane and +1.7% along its normal", "values": {"electron_barrier_eV": 0.47, "hole_barrier_eV": 0.93, "work_of_separation_J_per_m2": 2.86, "shortest_distance_across_A": 2.46, "interface_dipole_eV": 0.3}, "standard_errors": {"work_of_separation_J_per_m2": 0.2, "electron_barrier_eV": 0.02, "hole_barrier_eV": 0.02, "shortest_distance_across_A": 0.07}, "definitions": {"electron_barrier_eV": "The substrate's conduction edge less the Fermi level.", "hole_barrier_eV": "The Fermi level less the substrate's valence edge.", "work_of_separation_J_per_m2": "The energy to part the interface into two relaxed slabs, with the film still strained.", "shortest_distance_across_A": "The shortest distance between an atom of the substrate and one of the film.", "interface_dipole_eV": "How far joining raises the film's levels against the substrate's, from where a common vacuum level puts them.", "standard_errors": "Rough allowances for tied endings, a field in a slab, charge in r²SCAN's bands or a semimetal's gap on the k-mesh. They aren't statistical, and leave out the method's own error."}, "search": ["the learned potential PET-MAD, with D3's dispersion, relaxed 30 placings of 3 pairs of endings, and has a work of separation of 3.21 J/m² for this one", "TiCoSb ends, before relaxing and in one cell of its face, in TiCoSb, TiCoSb at 2.1 Å", "TiSi₂ ends, before relaxing and in one cell of its face, in Ti, Si at 0.6 Å, Si at 2.2 Å, Ti at 2.8 Å"], "other_endings": ["in the same DFT with TiSi₂ ending in Si₂, Ti at 2.0 Å, Si at 2.6 Å, which ranks 0.09 J/m² behind: electron barrier 0.45 eV, hole barrier 0.95 eV, dipole +1.39 eV and work of separation 2.85 J/m², with a bare work function of 5.28 eV for TiSi₂ and Si–Co nearest across (its joined cell's furthest atom, of Co, moved 1.69 Å; less sure, for a field in a slab, states deep in a bare slab's gap and a rearranged joined cell)", "in the same DFT with TiSi₂ ending in Si, Ti at 0.6 Å, Si₂ at 2.6 Å, which ranks 0.22 J/m² behind: electron barrier 0.50 eV, hole barrier 0.90 eV, dipole +0.30 eV and work of separation 2.47 J/m², with a bare work function of 4.24 eV for TiSi₂ and Si–Co nearest across (its joined cell's furthest atom, of Si, moved 0.72 Å; less sure, for a field in a slab and states deep in a bare slab's gap)", "another pair of endings ties with the first, in this ranking or in the potential's alone, so its values could have come first"], "bonding": "shortest distance across 2.46 Å (Si–Co, the film's atom first); contacts within 1.17 times their covalent radii and 0.7 Å of both atoms' shortest: Si–Co 2.8 per nm² at 2.46–2.49 Å, Ti–Co 5.5 per nm² at 2.52–3.20 Å, Ti–Sb 5.5 per nm² at 2.60–2.92 Å, Si–Ti 4.1 per nm² at 2.62–2.83 Å, Ti–Ti 9.7 per nm² at 2.77–3.27 Å", "structure": {"cell_A": [[4.129, 5.84, 0.0], [-8.258, 5.84, 0.0], [0.0, 0.0, 48.0]], "symbols": "Ti Co Sb Ti Co Sb Ti Co Sb Ti Co Sb Ti Co Sb Ti Co Sb Ti Co Sb Ti Co Sb Ti Co Sb Ti Co Sb Ti Co Sb Ti Co Sb Ti Co Sb Ti Co Sb Ti Co Sb Ti Co Sb Ti Co Sb Ti Co Sb Ti Co Sb Ti Co Sb Ti Co Sb Ti Co Sb Ti Co Sb Ti Co Sb Ti Co Sb Ti Co Sb Ti Co Sb Ti Co Sb Ti Co Sb Ti Co Sb Ti Co Sb Ti Co Sb Ti Co Sb Si Si Ti Si Si Ti Si Si Ti Si Si Ti Si Si Ti Si Si Ti Si Si Ti Si Si Ti Si Si Ti Si Si Ti Si Si Ti Si Si Ti Si Si Ti Si Si Ti Si Si Ti Si Si Ti Si Si Ti Si Si Ti Si Si Ti Si Si Ti Si Si Ti Si Si Ti Si Si Ti Si Si Ti", "substrate_atoms": 99, "positions_from_the_learned_potential_A": [[-4.13, 5.75, 7.02], [-2.07, 10.14, 7.05], [-4.13, 8.65, 6.71], [-2.06, 8.76, 8.86], [-4.13, 7.25, 8.93], [-2.07, 5.84, 8.98], [-4.13, 5.83, 11.01], [-2.07, 10.21, 11.02], [-4.13, 8.75, 10.97], [-2.06, 8.76, 13.05], [-4.13, 7.3, 13.05], [-2.06, 5.84, 13.05], [-4.13, 5.84, 15.11], [-6.19, 4.38, 15.11], [-4.13, 8.76, 15.11], [-2.06, 8.76, 17.18], [-4.13, 7.3, 17.18], [-2.06, 5.84, 17.18], [-4.13, 5.84, 19.24], [-6.19, 4.38, 19.24], [-4.13, 8.76, 19.24], [-2.06, 8.76, 21.3], [-4.13, 7.3, 21.3], [-2.06, 5.84, 21.3], [-4.15, 5.86, 23.39], [-6.19, 4.39, 23.41], [-4.13, 8.78, 23.32], [-2.02, 8.74, 25.31], [-4.14, 7.28, 25.35], [-2.09, 5.82, 25.44], [-4.08, 6.08, 27.6], [-6.15, 4.53, 27.85], [-4.07, 8.94, 27.19], [-4.13, 11.59, 7.02], [2.06, 4.3, 7.05], [-0.0, 2.81, 6.71], [-6.19, 8.76, 8.86], [-0.0, 1.41, 8.93], [-6.2, 5.84, 8.98], [-4.13, 11.67, 11.01], [2.06, 4.37, 11.02], [-0.0, 2.91, 10.97], [2.06, 2.92, 13.05], [0.0, 1.46, 13.05], [-6.19, 5.84, 13.05], [0.0, 0.0, 15.11], [2.06, 4.38, 15.11], [0.0, 2.92, 15.11], [2.06, 2.92, 17.18], [0.0, 1.46, 17.18], [-6.19, 5.84, 17.18], [0.0, 0.0, 19.24], [2.06, 4.38, 19.24], [-0.0, 2.92, 19.24], [2.06, 2.92, 21.3], [0.0, 1.46, 21.3], [-6.19, 5.84, 21.3], [-8.23, 5.85, 23.38], [2.06, 4.37, 23.35], [-0.01, 2.93, 23.33], [2.05, 2.9, 25.32], [0.0, 1.45, 25.37], [-6.21, 5.81, 25.57], [-0.18, 0.13, 27.65], [2.11, 4.5, 27.49], [0.06, 2.99, 27.34], [-0.0, 5.75, 7.02], [-2.07, 4.3, 7.05], [-0.0, 8.65, 6.71], [-2.06, 2.92, 8.86], [-0.0, 7.25, 8.93], [2.06, 5.84, 8.98], [0.0, 5.83, 11.01], [-2.07, 4.37, 11.02], [-0.0, 8.75, 10.97], [-2.06, 2.92, 13.05], [0.0, 7.3, 13.05], [2.06, 5.84, 13.05], [-0.0, 5.84, 15.11], [-2.06, 4.38, 15.11], [-4.13, 2.92, 15.11], [-2.06, 2.92, 17.18], [0.0, 7.3, 17.18], [2.06, 5.84, 17.18], [-0.0, 5.84, 19.24], [-2.06, 4.38, 19.24], [-4.13, 2.92, 19.24], [-2.06, 2.92, 21.3], [0.0, 7.3, 21.3], [2.06, 5.84, 21.3], [-0.0, 5.86, 23.36], [-2.06, 4.39, 23.37], [-4.11, 2.94, 23.32], [-2.06, 2.92, 25.4], [0.0, 7.31, 25.36], [2.08, 5.85, 25.4], [-0.02, 5.88, 27.42], [-2.06, 4.51, 27.62], [-4.19, 2.97, 27.39], [-2.51, 5.85, 41.29], [-2.85, 8.28, 41.27], [-3.88, 6.82, 39.24], [-1.48, 7.3, 38.67], [-5.26, 7.79, 37.08], [-2.85, 8.28, 36.42], [-3.88, 6.82, 34.46], [-1.47, 7.31, 34.41], [-2.51, 5.85, 32.44], [-2.83, 8.27, 31.75], [-3.88, 6.81, 30.17], [-4.29, 9.27, 29.75], [-0.44, 8.77, 41.29], [-4.91, 5.36, 41.27], [-1.82, 9.74, 39.24], [-3.54, 4.39, 38.67], [-3.2, 10.71, 37.08], [-4.92, 5.36, 36.42], [-1.82, 9.74, 34.46], [-3.54, 4.38, 34.41], [-0.44, 8.75, 32.46], [-4.93, 5.36, 31.79], [-1.89, 9.78, 30.19], [-6.3, 6.34, 29.73], [-5.26, 7.79, 41.29], [2.66, 4.38, 41.27], [1.62, 2.92, 39.24], [-4.23, 9.25, 38.67], [0.24, 3.9, 37.08], [2.65, 4.39, 36.42], [1.62, 2.93, 34.47], [-4.23, 9.25, 34.42], [-5.23, 7.79, 32.47], [2.64, 4.38, 31.82], [1.6, 2.92, 30.2], [1.35, 5.35, 29.75], [-3.2, 10.71, 41.29], [0.6, 1.46, 41.27], [3.69, 5.84, 39.24], [-6.29, 6.33, 38.67], [2.31, 6.82, 37.08], [0.59, 1.47, 36.42], [3.68, 5.85, 34.47], [-6.29, 6.33, 34.42], [-3.2, 10.7, 32.47], [0.61, 1.48, 31.85], [3.71, 5.87, 30.28], [-0.81, 2.43, 29.78], [0.25, 3.9, 41.29], [-0.09, 6.33, 41.27], [-1.13, 4.87, 39.24], [1.28, 5.36, 38.67], [-2.51, 5.85, 37.08], [-0.1, 6.33, 36.42], [-1.14, 4.88, 34.46], [1.27, 5.36, 34.42], [0.23, 3.91, 32.48], [-0.13, 6.31, 31.71], [-1.15, 4.91, 29.84], [-1.45, 7.36, 29.55], [2.31, 6.82, 41.29], [-2.16, 3.41, 41.27], [0.93, 7.79, 39.24], [-0.79, 2.44, 38.67], [-0.44, 8.77, 37.08], [-2.16, 3.41, 36.42], [0.93, 7.8, 34.46], [-0.79, 2.44, 34.42], [2.3, 6.83, 32.47], [-2.15, 3.45, 31.73], [0.94, 7.76, 30.17], [-3.59, 4.35, 29.74]], "relaxed_positions_A": [[-4.13, 5.75, 7.02], [-2.07, 10.14, 7.05], [-4.13, 8.65, 6.71], [-2.06, 8.76, 8.86], [-4.13, 7.25, 8.93], [-2.07, 5.84, 8.98], [-4.13, 5.83, 11.01], [-2.07, 10.21, 11.02], [-4.13, 8.75, 10.97], [-2.06, 8.76, 13.05], [-4.13, 7.3, 13.05], [-2.06, 5.84, 13.05], [-4.13, 5.84, 15.11], [-6.19, 4.38, 15.11], [-4.13, 8.76, 15.11], [-2.06, 8.76, 17.18], [-4.13, 7.3, 17.18], [-2.06, 5.84, 17.18], [-4.13, 5.84, 19.24], [-6.19, 4.38, 19.24], [-4.13, 8.76, 19.24], [-2.06, 8.76, 21.3], [-4.13, 7.3, 21.3], [-2.06, 5.84, 21.3], [-4.16, 5.85, 23.39], [-6.19, 4.39, 23.41], [-4.13, 8.78, 23.34], [-2.03, 8.75, 25.36], [-4.15, 7.29, 25.37], [-2.1, 5.84, 25.45], [-4.12, 6.03, 27.61], [-6.14, 4.53, 27.8], [-4.11, 8.91, 27.23], [-4.13, 11.59, 7.02], [2.06, 4.3, 7.05], [-0.0, 2.81, 6.71], [-6.19, 8.76, 8.86], [-0.0, 1.41, 8.93], [-6.2, 5.84, 8.98], [-4.13, 11.67, 11.01], [2.06, 4.37, 11.02], [-0.0, 2.91, 10.97], [2.06, 2.92, 13.05], [0.0, 1.46, 13.05], [-6.19, 5.84, 13.05], [0.0, 0.0, 15.11], [2.06, 4.38, 15.11], [0.0, 2.92, 15.11], [2.06, 2.92, 17.18], [0.0, 1.46, 17.18], [-6.19, 5.84, 17.18], [0.0, 0.0, 19.24], [2.06, 4.38, 19.24], [0.0, 2.92, 19.24], [2.06, 2.92, 21.3], [0.0, 1.46, 21.3], [-6.19, 5.84, 21.3], [-8.25, 5.85, 23.38], [2.06, 4.38, 23.36], [-0.02, 2.94, 23.34], [2.04, 2.91, 25.34], [-0.02, 1.47, 25.36], [-6.23, 5.84, 25.56], [-0.2, 0.1, 27.71], [2.06, 4.49, 27.5], [0.06, 2.94, 27.36], [-0.0, 5.75, 7.02], [-2.07, 4.3, 7.05], [-0.0, 8.65, 6.71], [-2.06, 2.92, 8.86], [-0.0, 7.25, 8.93], [2.06, 5.84, 8.98], [0.0, 5.83, 11.01], [-2.07, 4.37, 11.02], [-0.0, 8.75, 10.97], [-2.06, 2.92, 13.05], [0.0, 7.3, 13.05], [2.06, 5.84, 13.05], [0.0, 5.84, 15.11], [-2.06, 4.38, 15.11], [-4.13, 2.92, 15.11], [-2.06, 2.92, 17.18], [0.0, 7.3, 17.18], [2.06, 5.84, 17.18], [0.0, 5.84, 19.24], [-2.06, 4.38, 19.24], [-4.13, 2.92, 19.24], [-2.06, 2.92, 21.3], [0.0, 7.3, 21.3], [2.06, 5.84, 21.3], [-0.01, 5.86, 23.37], [-2.07, 4.39, 23.39], [-4.12, 2.94, 23.33], [-2.08, 2.93, 25.42], [-0.0, 7.32, 25.37], [2.07, 5.86, 25.42], [-0.03, 5.81, 27.43], [-2.06, 4.5, 27.64], [-4.18, 2.92, 27.45], [-2.48, 5.83, 41.4], [-2.81, 8.26, 41.38], [-3.85, 6.8, 39.34], [-1.45, 7.29, 38.77], [-5.23, 7.77, 37.19], [-2.82, 8.26, 36.52], [-3.85, 6.8, 34.56], [-1.45, 7.29, 34.49], [-2.48, 5.84, 32.51], [-2.79, 8.25, 31.8], [-3.86, 6.8, 30.22], [-4.25, 9.26, 29.8], [-0.41, 8.75, 41.4], [-4.88, 5.34, 41.38], [-1.79, 9.72, 39.34], [-3.51, 4.37, 38.77], [-3.17, 10.69, 37.19], [-4.89, 5.34, 36.52], [-1.78, 9.72, 34.56], [-3.51, 4.37, 34.49], [-0.4, 8.74, 32.52], [-4.9, 5.34, 31.83], [-1.85, 9.77, 30.2], [-6.27, 6.34, 29.78], [-5.23, 7.77, 41.4], [2.69, 4.37, 41.38], [1.65, 2.91, 39.34], [-4.2, 9.23, 38.77], [0.28, 3.88, 37.19], [2.68, 4.37, 36.52], [1.65, 2.91, 34.56], [-4.2, 9.23, 34.5], [-5.21, 7.76, 32.53], [2.68, 4.37, 31.89], [1.64, 2.91, 30.33], [1.38, 5.34, 29.77], [-3.16, 10.69, 41.4], [0.63, 1.45, 41.38], [3.72, 5.83, 39.34], [-6.26, 6.31, 38.77], [2.34, 6.8, 37.19], [0.62, 1.45, 36.52], [3.71, 5.82, 34.56], [-6.26, 6.31, 34.5], [-3.16, 10.68, 32.53], [0.63, 1.44, 31.92], [3.73, 5.85, 30.32], [-0.78, 2.4, 29.84], [0.28, 3.88, 41.4], [-0.06, 6.31, 41.38], [-1.1, 4.85, 39.34], [1.31, 5.34, 38.77], [-2.48, 5.83, 37.19], [-0.07, 6.31, 36.52], [-1.11, 4.86, 34.56], [1.3, 5.34, 34.5], [0.27, 3.88, 32.54], [-0.11, 6.27, 31.77], [-1.12, 4.9, 29.88], [-1.41, 7.36, 29.62], [2.34, 6.8, 41.4], [-2.13, 3.39, 41.38], [0.96, 7.77, 39.34], [-0.76, 2.42, 38.77], [-0.41, 8.75, 37.19], [-2.13, 3.4, 36.52], [0.96, 7.78, 34.55], [-0.76, 2.42, 34.5], [2.33, 6.82, 32.53], [-2.12, 3.45, 31.79], [0.97, 7.74, 30.28], [-3.56, 4.33, 29.78]], "largest_force_eV_per_A": 0.025}, "notes_on_the_results": {"warnings": ["The slab of TiCoSb carries a field, by which its levels are put 0.19 eV lower at the interface than in its middle. The values are less sure for that.", "Alone, the slab of TiCoSb has states deep in its gap, as a face that isn't fully reconstructed does. Its bare levels, the dipole and the work may therefore be far from a real surface's, and so may the line-up where the crystals hardly bond.", "Alone, the slab of TiSi₂ has rearranged, moving an atom of Si by 1.2 Å. Its bare levels are that slab's, and the work is measured against it."]}, "run_times": ["structure search with the learned potential PET-MAD and D3 (171 atoms): 223 s on 16 vCPUs (AMD EPYC).", "r²SCAN+rVV10 potentials and edges of a bulk crystal in our DFT code (3 atoms): 10 s on 16 vCPUs (Intel Xeon).", "HSE06 band edges of a bulk crystal in our DFT code (3 atoms): 9 s on 16 vCPUs (AMD EPYC).", "r²SCAN+rVV10 relaxation of a slab in our DFT code, 7 runs (72 to 171 atoms): 58 to 881 s each on 16 vCPUs (AMD EPYC).", "r²SCAN+rVV10 single point of a slab in our DFT code, 3 runs (171 atoms): 216 to 899 s each on 60 vCPUs (AMD EPYC).", "r²SCAN+rVV10 single point of a slab in our DFT code, 4 runs (72 to 99 atoms): 72 to 225 s each on 16 vCPUs (AMD EPYC)."]}